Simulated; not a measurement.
{"formula": "Y2Mn3Al", "space_group": "R-3m", "property": "plasma frequency and Fermi velocity", "method": {"name": "r²SCAN", "program": "The DFT code and BoltzTraP2 26.3.1", "known_error": "In our tests on 28 metals, its plasma frequencies missed the measured ones by 13% in the median and were mostly too high, most of all in the magnets Fe and FeSn, at 1.7 and 2.6 times the measured."}, "notes": ["BoltzTraP2 interpolated the bands from 614 irreducible k-points. The sums over the Fermi surface are at 300 K, without spin–orbit coupling, averaged over magnetic domains. The plasma frequency is Drude's, unscreened. All electrons are taken to have one mean free path λ, which isn't calculated. Correlations that make electrons heavier are left out.", "These are the figures of the magnetic order that is given, and can change much with that order.", "The remaining notes are on the crystal's structure and ground state.", "r²SCAN can give a metal moments that are too large, or that the real one lacks, and can choose the wrong order.", "r²SCAN's large moments on Mn made several metals' volumes over 5% too large in our tests."], "caution": "The crystal's structure or ground state is in some doubt; see the notes after the results.", "structure": {"cell": {"a": 5.552, "c": 13.705}, "sites": [["Y", "6c", 0, 0, 0.3756], ["Mn", "9d", 0.5, 0, 0.5], ["Al", "3a", 0, 0, 0]], "relaxed_in": "r²SCAN", "starting_structure": "a guess, made by putting other elements into a known structure and scaling its cell"}, "values": {"plasma_frequency_eV": 1.82, "rms_fermi_velocity_1e5_m_per_s": 1.82, "resistivity_times_mean_free_path_1e-16_ohm_m2": 28.9, "lowest_plasma_frequency_eV": 1.52, "highest_plasma_frequency_eV": 2.3, "resistivity_times_mean_free_path_along_best_axis_1e-16_ohm_m2": 19.4, "resistivity_times_mean_free_path_along_worst_axis_1e-16_ohm_m2": 38.1}, "ground_state": {"method": "r²SCAN", "program": "dft", "energy_above_hull_meV_per_atom": 5, "magnetic_order": "antiferromagnetic"}, "notes_on_the_results": {"notes": ["The plasma frequency is 1.52 eV in the ab plane and 2.30 along c, with a root mean square of 1.82. On their own k-mesh, these sums have 0.78 states per eV and atom at the Fermi level.", "The resistivity times λ is 38.1 × 10⁻¹⁶ Ω m² in the ab plane and 19.4 along c, with a harmonic mean of 28.9.", "The remaining notes are on the crystal's structure and ground state.", "A non-collinear magnetic order, of which none was calculated, is likely to be lower.", "In its magnetic order, a distortion strains the crystal by up to 0.9% and shifts atoms by up to 0.09 Å, which is averaged out in the structure that is given."]}, "run_times": {"this_property": ["r²SCAN single point with band energies, 5 runs (12 atoms, 375 k-points, spin-polarised): from 37 s (bands at 82 k-points) to 96 s (bands at 320 k-points) on 16 vCPUs (AMD EPYC), summing to 6.1 min.", "BoltzTraP2, band interpolation and Boltzmann transport, 3 runs (12 atoms): from 4 s (14 bands, 82 irreducible k-points) to 5 s (16 bands, 614 irreducible k-points) on 4 vCPUs (Intel Xeon), summing to 13 s.", "Together these used 98 vCPU-minutes."]}}